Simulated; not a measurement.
{"series": "Wet etching by OH⁻ with N(CH₃)₄⁺, with 3 further water molecules: Si(SiH₃)–SiH₃, with H or F on the centre", "what_changes": "the number of F groups on the centre", "about": "These values are gathered from the members' own records, and the series may have further members that aren't given here. A pair of members is compared in the methods that have both. The methods disagree on it if two put it in opposite orders, each by more than any stated margin, and it's otherwise too close to tell if one is within that margin. Signs are counted likewise. A percentage is null where the mean size is within the margin. Agreement between methods doesn't show that they're right.", "quantities": [{"quantity": "the free-energy barrier at 25 °C, in kJ/mol, as the largest rise from the separate reactants, their complex or an intermediate", "methods_and_checks": ["Each cluster is a free molecule, whose name gives the bond that breaks after a dash, or as atoms 1 and 2 of its SMILES, and one step's rate isn't a film's etch rate. The functionals' values are def2-TZVPD single points by PySCF 2.15.1, in SMD water unless another continuum is named, on B3LYP-D4's structures, which a learned potential proposed, and with B3LYP-D4's vibrations. Any CCSD(T) is Psi4 1.11's DLPNO, with MP2's correction to the basis limit and ωB97M-V's solvation. The separate reactants are the cluster alone, and the etchant with its waters, each at 1 mol/L but for water, which is pure. Every method's barrier is along the path whose top is the lowest found by ωB97M-V, though it may start from a minimum beside that path, and every method's highest free energy is on that same path, which needn't be the lowest by the other methods. These calculations missed their check against measurements. ωB97M-V's barriers are 13 kJ/mol (17%) off on average for molecules in water, and order 49 of 53 clearly different pairs rightly, but its differences are about as far off as the measured ones are large. Against films' etch rates it's 27 kJ/mol (30%) off for Si, Ge and their compounds, and 44 (54%) too low for metals' oxides. It orders only 24 of 35 clear pairs of films rightly, and wrongly makes nitride faster than silica in dilute HF, and Ge slower than Si in H₂O₂.", "Water's own path also runs in such a bath, so a barrier above water's doesn't mean that this etchant slows the step.", "The etchant's parts start together, and the cost of bringing them together from a dilute bath is left out."], "members": [{"member": "SiH₂(SiH₃)–SiH₃", "note": "Associative. Its zero leaves out the coming together of C₄H₁₂N⁺ and OH⁻ from a dilute bath, whose free energy is +6 kJ/mol by ωB97M-V at 1 mol/L, from three waters round each.", "ωB97M-V": 45.8, "PBE0-D3(BJ)": 59.7, "r²SCAN-D4": 59.7, "LC-ωPBE-D3(BJ)": 69.4, "ωB97M-V in C-PCM": 40.2}, {"member": "SiH(SiH₃)F–SiH₃", "note": "Associative. Its zero leaves out the coming together of C₄H₁₂N⁺ and OH⁻ from a dilute bath, whose free energy is +6 kJ/mol by ωB97M-V at 1 mol/L, from three waters round each.", "ωB97M-V": 30.7, "PBE0-D3(BJ)": 30.9, "r²SCAN-D4": 33.1, "LC-ωPBE-D3(BJ)": 45.4, "ωB97M-V in C-PCM": 34.2}, {"member": "Si(SiH₃)F₂–SiH₃", "note": "Associative. Its zero leaves out the coming together of C₄H₁₂N⁺ and OH⁻ from a dilute bath, whose free energy is +6 kJ/mol by ωB97M-V at 1 mol/L, from three waters round each.", "ωB97M-V": 41.2, "PBE0-D3(BJ)": 42.1, "r²SCAN-D4": 43.8, "LC-ωPBE-D3(BJ)": 56.3, "ωB97M-V in C-PCM": 36.4}], "agreement": {"margin": 4.0, "all methods": {"on_each_member's_sign": {"agree": 3, "disagree": 0}, "on_each_pair's_order": {"agree": 1, "disagree": 0, "too_close_to_tell": 2}}, "PBE0-D3(BJ) against ωB97M-V": {"on_each_member's_sign": {"agree": 3, "disagree": 0}, "on_each_pair's_order": {"agree": 3, "disagree": 0}, "mean_difference": 5.0, "mean_absolute_difference_as_percent_of_the_mean_size": 12.7, "mean_absolute_difference_in_changes_between_members_as_percent_of_their_mean_size": 90.7}, "r²SCAN-D4 against ωB97M-V": {"on_each_member's_sign": {"agree": 3, "disagree": 0}, "on_each_pair's_order": {"agree": 3, "disagree": 0}, "mean_difference": 6.3, "mean_absolute_difference_as_percent_of_the_mean_size": 16.1, "mean_absolute_difference_in_changes_between_members_as_percent_of_their_mean_size": 76.2}, "LC-ωPBE-D3(BJ) against ωB97M-V": {"on_each_member's_sign": {"agree": 3, "disagree": 0}, "on_each_pair's_order": {"agree": 3, "disagree": 0}, "mean_difference": 17.8, "mean_absolute_difference_as_percent_of_the_mean_size": 45.4, "mean_absolute_difference_in_changes_between_members_as_percent_of_their_mean_size": 58.9}, "ωB97M-V in C-PCM against ωB97M-V": {"on_each_member's_sign": {"agree": 3, "disagree": 0}, "on_each_pair's_order": {"agree": 1, "disagree": 0, "too_close_to_tell": 2}, "mean_difference": -2.3, "mean_absolute_difference_as_percent_of_the_mean_size": 11.8, "mean_absolute_difference_in_changes_between_members_as_percent_of_their_mean_size": 60.3}}}, {"quantity": "the path's highest free energy above the separate reactants at 25 °C, in kJ/mol", "methods_and_checks": ["Each cluster is a free molecule, whose name gives the bond that breaks after a dash, or as atoms 1 and 2 of its SMILES, and one step's rate isn't a film's etch rate. The functionals' values are def2-TZVPD single points by PySCF 2.15.1, in SMD water unless another continuum is named, on B3LYP-D4's structures, which a learned potential proposed, and with B3LYP-D4's vibrations. Any CCSD(T) is Psi4 1.11's DLPNO, with MP2's correction to the basis limit and ωB97M-V's solvation. The separate reactants are the cluster alone, and the etchant with its waters, each at 1 mol/L but for water, which is pure. Every method's barrier is along the path whose top is the lowest found by ωB97M-V, though it may start from a minimum beside that path, and every method's highest free energy is on that same path, which needn't be the lowest by the other methods. These calculations missed their check against measurements. ωB97M-V's barriers are 13 kJ/mol (17%) off on average for molecules in water, and order 49 of 53 clearly different pairs rightly, but its differences are about as far off as the measured ones are large. Against films' etch rates it's 27 kJ/mol (30%) off for Si, Ge and their compounds, and 44 (54%) too low for metals' oxides. It orders only 24 of 35 clear pairs of films rightly, and wrongly makes nitride faster than silica in dilute HF, and Ge slower than Si in H₂O₂.", "Water's own path also runs in such a bath, so a barrier above water's doesn't mean that this etchant slows the step.", "The etchant's parts start together, and the cost of bringing them together from a dilute bath is left out."], "members": [{"member": "SiH₂(SiH₃)–SiH₃", "ωB97M-V": 45.8, "PBE0-D3(BJ)": 59.7, "r²SCAN-D4": 59.7, "LC-ωPBE-D3(BJ)": 69.4, "ωB97M-V in C-PCM": 40.2}, {"member": "SiH(SiH₃)F–SiH₃", "ωB97M-V": 30.1, "PBE0-D3(BJ)": 30.5, "r²SCAN-D4": 30.4, "LC-ωPBE-D3(BJ)": 31.7, "ωB97M-V in C-PCM": 34.2}, {"member": "Si(SiH₃)F₂–SiH₃", "ωB97M-V": 20.6, "PBE0-D3(BJ)": 21.3, "r²SCAN-D4": 19.3, "LC-ωPBE-D3(BJ)": 19.3, "ωB97M-V in C-PCM": 22.3}], "agreement": {"margin": 4.0, "all methods": {"on_each_member's_sign": {"agree": 3, "disagree": 0}, "on_each_pair's_order": {"agree": 3, "disagree": 0}}, "PBE0-D3(BJ) against ωB97M-V": {"on_each_member's_sign": {"agree": 3, "disagree": 0}, "on_each_pair's_order": {"agree": 3, "disagree": 0}, "mean_difference": 5.0, "mean_absolute_difference_as_percent_of_the_mean_size": 15.5, "mean_absolute_difference_in_changes_between_members_as_percent_of_their_mean_size": 53.6}, "r²SCAN-D4 against ωB97M-V": {"on_each_member's_sign": {"agree": 3, "disagree": 0}, "on_each_pair's_order": {"agree": 3, "disagree": 0}, "mean_difference": 4.3, "mean_absolute_difference_as_percent_of_the_mean_size": 16.1, "mean_absolute_difference_in_changes_between_members_as_percent_of_their_mean_size": 60.3}, "LC-ωPBE-D3(BJ) against ωB97M-V": {"on_each_member's_sign": {"agree": 3, "disagree": 0}, "on_each_pair's_order": {"agree": 3, "disagree": 0}, "mean_difference": 7.97, "mean_absolute_difference_as_percent_of_the_mean_size": 27.5, "mean_absolute_difference_in_changes_between_members_as_percent_of_their_mean_size": 98.8}, "ωB97M-V in C-PCM against ωB97M-V": {"on_each_member's_sign": {"agree": 3, "disagree": 0}, "on_each_pair's_order": {"agree": 3, "disagree": 0}, "mean_difference": 0.0667, "mean_absolute_difference_as_percent_of_the_mean_size": 11.8, "mean_absolute_difference_in_changes_between_members_as_percent_of_their_mean_size": 38.5}}}]}